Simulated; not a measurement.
{"formula": "La2RuAg", "space_group": "P4/mmm", "property": "orbital make-up of the electronic states", "method": {"name": "r²SCAN, with Löwdin's projections of the states", "program": "our DFT code", "known_error": "In our tests on 61 crystals, our DFT code and VASP agreed within 0.05 eV on a centre and 1 point on a share nine times in ten, but another choice of orbitals often changes a share by 10 to 60% of itself, and typically moves a centre by 0.1 eV, or by 0.3 for an early metal's d and 0.7 for a metal's p."}, "notes": ["Our DFT code projects the states on free atoms' orbitals, made orthogonal by Löwdin's method, and our own script averages over energy, so counts and shares are approximate.", "A shell's centre is the mean energy of the middle 80% of its filled states, over all its element's atoms, and its marks are the means around their 10% and 90% points. Its count includes its share of the bonds, so a formally empty shell has one too.", "Energies are from the Fermi level, and states are counted down to −12 eV, or −17 for La 5d. A shell may have gaps between its marks, so its centre is a mean and needn't be a level. Weight in a distant band can pull a mark far out, and the centre too.", "Densities of states are of both spins, and are converged to about 5%, except beside narrow peaks and in dips. Those at the Fermi level are averaged over about 0.1 eV, so beside a steep edge they take in its tail.", "The rest of the states lies in shells that aren't named, such as most elements' outer s, or in no orbital, as between the atoms. Most metals' empty p shells aren't projected on, so their neighbours' counts and shares take in part of that weight.", "The d shell of La is wide enough to take in part of the neighbours' states, so its weight in the filled states and at the Fermi level can be too high.", "The f shell of La is empty in the free atom, so its count is mixed in from other states, and its weight in the filled states and at the Fermi level depends much on the projection."], "structure": {"cell": {"a": 3.536, "c": 7.987}, "sites": [["La", "2g", 0, 0, 0.2211], ["Ru", "1c", 0.5, 0.5, 0], ["Ag", "1d", 0.5, 0.5, 0.5]], "relaxed_in": "r²SCAN", "starting_structure": "a guess, made by putting other elements into a known structure and scaling its cell"}, "values": {"filled_shells": {"La 5d": {"electrons_per_atom": 2.2, "centre_eV": -2.13, "lower_mark_eV": -4.2, "upper_mark_eV": -0.5}, "La 4f": {"electrons_per_atom": 0.2, "centre_eV": -1.7, "lower_mark_eV": -3.6, "upper_mark_eV": -0.3}, "Ru 4d": {"electrons_per_atom": 7.3, "centre_eV": -1.96, "lower_mark_eV": -2.9, "upper_mark_eV": -1.3}, "Ag 4d": {"electrons_per_atom": 9.8, "centre_eV": -5.17, "lower_mark_eV": -5.4, "upper_mark_eV": -4.8}}, "states_at_the_fermi_level_per_eV_per_atom": 0.69, "mean_states_per_eV_per_atom_in_ranges_from_the_fermi_level": {"−1.5 to 0 eV": 0.57, "−0.3 to 0 eV": 0.55, "0 to 0.3 eV": 0.96, "0 to 1.5 eV": 1.11}, "shares_at_the_fermi_level_percent": {"La 5d": 52, "Ru 4d": 20, "La 4f": 6, "Ag 4d": 1, "the rest": 21}, "states_at_the_fermi_level_per_eV_per_atom_of_its_element": {"La 5d": 0.71, "La 4f": 0.087, "Ru 4d": 0.54, "Ag 4d": 0.038}}, "ground_state": {"method": "r²SCAN", "program": "our DFT code", "energy_above_hull_meV_per_atom": 39, "magnetic_order": "none"}, "notes_on_the_results": {"notes": ["Within 1.5 eV of the Fermi level the density of states, per eV and atom and averaged over about 0.1 eV, is highest (1.70) at the lower end of that range. Within 1.5 eV of the Fermi level it is lowest (0.29) at −0.70 eV."]}, "run_times": {"this_property": ["Our DFT code, r²SCAN single point with density of states (4 atoms, 500 k-points, 3,249-point k-mesh for the density of states): 50 s on 4 vCPUs (Intel Xeon)."]}}